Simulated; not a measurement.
{"step": "La–O + HF → La–F + H–O", "site": "one of the stack's own La–O bonds", "place": "0.1 Å into the amorphous SiO₂ from interface 1, amorphous La₂O₃ under amorphous SiO₂", "stack": "amorphous La₂O₃ on amorphous SiO₂", "series": ["the reactions of one bond (at La5–O180, one of the stack's own La–O bonds) in a stack of amorphous La₂O₃ on amorphous SiO₂, by the reagent", "the step X–Y + HF → X–F + H–Y (X and Y are the bond's own atoms), at the bonds of one interface in a stack of amorphous La₂O₃ on amorphous SiO₂, at interface 1, amorphous La₂O₃ under amorphous SiO₂"], "model": "The clean cell has 195 atoms and is 11.0 × 11.0 Å in the plane. It repeats 13 Å of amorphous La₂O₃ and 13 Å of amorphous SiO₂, with no vacuum. The periodic stack has 13 Å of amorphous La₂O₃ and 13 Å of amorphous SiO₂, with two abrupt interfaces and no hydrogen. Both glasses were melted and quenched together, with walls to keep their cations from mixing, on the learned potential NEP89, and then annealed on the learned potential PET-MAD, while a restraint kept the layers from polarising along the normal. This one was chosen from 8 that r²SCAN relaxed, by their energies, gaps, built-in fields and odd coordinations. r²SCAN aged it by keeping whichever of 280 local disturbances lowered it, and relaxed its atoms and its period at a fixed area. It is one model of many possible local structures.", "method": "Plane-wave PAW DFT, with waves that fade out about a cutoff of 510 eV and end at 561, the one k-point (¼, ¼, ¼) and 0.01 eV of Gaussian smearing. A model of springs sketched routes for this step, with its possible partners and the sides from which they meet. PET-MAD and another learned potential followed those, and proposed 1 route. The meta-GGA r²SCAN took a single point at each one's top, and relaxed the ends of each, with all atoms free in a fixed lattice.", "no_result": "No barrier could be calculated, as no route that was tried had both two stable ends and a converged band.", "each_route_in_r²SCAN": ["Its end relaxed to the start's bonds, or most of the way."], "what_one_route's_ends_relaxed_to_in_r²SCAN": {"start": [{"atom": "F196", "bonds_angstrom": {"H197": 0.962, "La5": 2.652}, "bond_angles_degrees": [97.1]}, {"atom": "H197", "bonds_angstrom": {"F196": 0.962}}, {"atom": "La5", "bonds_angstrom": {"O190": 2.28, "O48": 2.301, "O186": 2.332, "O181": 2.554, "F196": 2.652, "O54": 2.697, "O180": 2.832}}, {"atom": "O180", "bonds_angstrom": {"Si107": 1.635, "Si94": 1.66, "La5": 2.832}, "bond_angles_degrees": [97.4, 109.4, 137.5]}], "end": [{"atom": "F196", "bonds_angstrom": {"H197": 0.996, "La5": 2.69}, "bond_angles_degrees": [86.6]}, {"atom": "H197", "bonds_angstrom": {"F196": 0.996}}, {"atom": "La5", "bonds_angstrom": {"O190": 2.218, "O48": 2.296, "O186": 2.333, "O181": 2.556, "F196": 2.69, "O54": 2.724}}, {"atom": "O180", "bonds_angstrom": {"Si107": 1.662, "Si94": 1.685}, "bond_angles_degrees": [137.6]}]}, "run_times": ["r²SCAN relaxation (195 atoms): 94 s on 16 vCPUs (AMD EPYC).", "r²SCAN single point with a search for lower states in the DFT code (195 atoms): 114 s on 16 vCPUs (AMD EPYC).", "sketches of the reaction's routes from a model of springs: 4 s on 2 vCPUs (AMD EPYC).", "searches for saddles and their ends with a learned potential, and not DFT (197 atoms): 10 s on one shared H100.", "search of the reaction's routes with the learned potential PET-MAD (197 atoms): 557 s on 16 vCPUs (AMD EPYC).", "r²SCAN single point (197 atoms): 47 s on 16 vCPUs (AMD EPYC).", "r²SCAN relaxation of a reaction's end in the DFT code, 2 runs (197 atoms): 167 to 204 s each on 16 vCPUs (AMD EPYC, Intel Xeon)."]}